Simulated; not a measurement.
{"series": "Adsorption of ethyl compounds, EtX, on bare bixbyite In₂O₃(111)", "what_changes": "the head group X", "about": "These values are gathered from the members' own records, and the series may have further members that aren't given here. A pair of members is compared in the methods that have both. The methods disagree on it if two put it in opposite orders, each by more than any stated margin, and it's otherwise too close to tell if one is within that margin. Signs are counted likewise. A percentage is null where the mean size is within the margin. Agreement between methods doesn't show that they're right.", "quantities": [{"quantity": "adsorption energy, in eV", "methods_and_checks": ["Plane-wave PAW DFT, with one adsorbate in a periodic slab's cell. A learned potential proposed the poses, r²SCAN+rVV10 relaxed the best, and the other functionals took its lowest structure, which they relaxed again on metals and left as it was elsewhere, so another form may be lower in them. Each value is for the lowest structure found in which the adsorbate stays whole, counted from the clean slab and the free adsorbate, and is negative for binding. A member that reacted in every start, or in effect in its lowest structure, is missing. Reactions weren't searched for and no barrier was calculated, so a member with no remark on a lower product may be only metastable too. Members can also differ in their cell, as each one's coverage shows, and unlike surfaces in their slab's thickness and in how fully they're ended."], "members": [{"member": "C2H6", "note": "0.6 per nm²; no bond to the surface", "r²SCAN+rVV10": -0.44, "rev-vdW-DF2": -0.3, "RPBE-D3": -0.3, "HSE06-D3": -0.43, "ωB97M-V": -0.44}, {"member": "EtOH", "note": "0.6 per nm²; O bonded to the surface's In at 2.36 Å, hydrogen-bonded", "r²SCAN+rVV10": -1.24, "rev-vdW-DF2": -1.03, "RPBE-D3": -0.91, "HSE06-D3": -1.17, "ωB97M-V": -1.22}, {"member": "EtSH", "note": "0.6 per nm²; S bonded to the surface's In at 2.81 Å, hydrogen-bonded; the search also met a lower product of a reaction, at -2.48 eV in r²SCAN+rVV10; its class is unchecked against measurements", "r²SCAN+rVV10": -1.06, "rev-vdW-DF2": -0.87, "RPBE-D3": -0.84, "HSE06-D3": -1.07, "ωB97M-V": -1.0}], "agreement": {"margin": 0.05, "all methods": {"on_each_member's_sign": {"agree": 3, "disagree": 0}, "on_each_pair's_order": {"agree": 3, "disagree": 0}}, "rev-vdW-DF2 against r²SCAN+rVV10": {"on_each_member's_sign": {"agree": 3, "disagree": 0}, "on_each_pair's_order": {"agree": 3, "disagree": 0}, "mean_difference": 0.18, "mean_absolute_difference_as_percent_of_the_mean_size": 19.7, "mean_absolute_difference_in_changes_between_members_as_percent_of_their_mean_size": 8.7}, "RPBE-D3 against r²SCAN+rVV10": {"on_each_member's_sign": {"agree": 3, "disagree": 0}, "on_each_pair's_order": {"agree": 3, "disagree": 0}, "mean_difference": 0.23, "mean_absolute_difference_as_percent_of_the_mean_size": 25.2, "mean_absolute_difference_in_changes_between_members_as_percent_of_their_mean_size": 23.7}, "HSE06-D3 against r²SCAN+rVV10": {"on_each_member's_sign": {"agree": 3, "disagree": 0}, "on_each_pair's_order": {"agree": 3, "disagree": 0}, "mean_difference": 0.0233, "mean_absolute_difference_as_percent_of_the_mean_size": 3.3, "mean_absolute_difference_in_changes_between_members_as_percent_of_their_mean_size": 10.0}, "ωB97M-V against r²SCAN+rVV10": {"on_each_member's_sign": {"agree": 3, "disagree": 0}, "on_each_pair's_order": {"agree": 3, "disagree": 0}, "mean_difference": 0.0267, "mean_absolute_difference_as_percent_of_the_mean_size": 2.9, "mean_absolute_difference_in_changes_between_members_as_percent_of_their_mean_size": 7.5}}}]}